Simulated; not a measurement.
{"formula": "RaRe2O8", "space_group": "P-3m1", "property": "orbital make-up of the electronic states", "method": {"name": "r²SCAN+rVV10, with Löwdin's projections of the states", "program": "our DFT code", "known_error": "In our tests on 61 crystals, our DFT code and VASP agreed within 0.05 eV on a centre and 1 point on a share nine times in ten, but another choice of orbitals often changes a share by 10 to 60% of itself, and typically moves a centre by 0.1 eV, or by 0.3 for an early metal's d and 0.7 for a metal's p."}, "notes": ["Our DFT code projects the states on free atoms' orbitals, made orthogonal by Löwdin's method, and our own script averages over energy, so counts and shares are approximate.", "A shell's centre is the mean energy of the middle 80% of its filled states, over all its element's atoms, and its marks are the means around their 10% and 90% points. Its count includes its share of the bonds, so a formally empty shell has one too.", "What a shell has below the lowest energy that is counted, as in the 2s bands of N, O and F, is left out, so its count can be short.", "Energies are from the valence-band top, and states are counted down to −12 eV. A shell may have gaps between its marks, so its centre is a mean and needn't be a level. Weight in a distant band can pull a mark far out, and the centre too.", "The shares of the highest filled and the lowest empty state are means over any states that are degenerate with them. Those within 0.3 eV can differ, since a flatter band nearby can outweigh that state.", "The rest of the states lies in shells that aren't named, such as most elements' outer s, or in no orbital, as between the atoms. Most metals' empty p shells aren't projected on, so their neighbours' counts and shares take in part of that weight.", "The empty d shell of Ra is projected on for the shares, and not for the counts.", "The d shell of Ra is wide enough to take in part of the neighbours' states, so its weight in the filled states can be too high.", "These states are calculated without spin–orbit coupling, which would split Re 5d.", "The remaining notes are on the crystal's structure and ground state.", "Nearly all the compounds of Ra from which the hull is built are copies of like elements' compounds, so a missing competing phase is likelier than usual.", "The gap in r²SCAN+rVV10 is typically 20 to 30% too narrow, by our tests."], "caution": "The crystal's structure or ground state is in some doubt; see the notes after the results.", "values": {"filled_shells": {"Re 5d": {"electrons_per_atom": 3.9, "centre_eV": -3.91, "lower_mark_eV": -4.4, "upper_mark_eV": -3.5}, "O 2p": {"electrons_per_atom": 4.8, "centre_eV": -1.73, "lower_mark_eV": -4.1, "upper_mark_eV": -0.2}}, "shares_within_0.3_eV_of_the_valence_band_top_percent": {"O 2p": 98, "the rest": 1}, "shares_within_0.3_eV_of_the_conduction_band_bottom_percent": {"Re 5d": 49, "O 2p": 38, "Ra 6d": 9, "the rest": 4}, "shares_of_the_highest_filled_state_percent": {"O 2p": 99, "the rest": 1}, "shares_of_the_lowest_empty_state_percent": {"Re 5d": 49, "O 2p": 32, "Ra 6d": 17, "the rest": 2}}, "structure": {"cell": {"a": 6.888, "c": 4.87}, "sites": [["Ra", "1a", 0, 0, 0], ["Re", "2d", "1/3", "2/3", 0.4082], ["O", "2d", "1/3", "2/3", 0.7603], ["O", "6i", 0.1954, 0.8046, 0.2973]], "relaxed_in": "r²SCAN+rVV10", "starting_structure": "a guess, made by putting other elements into another crystal's structure, with its cell estimated from like compounds, by learned potentials and a fit to DFT's volumes"}, "ground_state": {"method": "r²SCAN+rVV10", "program": "our DFT code", "energy_above_hull_meV_per_atom": 0, "magnetic_order": "none"}, "notes_on_the_results": {"notes": ["The remaining notes are on the crystal's structure and ground state.", "The crystal's relaxation moved far from the starting structure."]}, "run_times": {"this_property": ["Our DFT code, r²SCAN+rVV10 single point with density of states, 2 runs (11 atoms, 5×5×5 k-mesh, 1,200-point k-mesh for the density of states): 21 to 23 s each on 16 vCPUs (Intel Xeon).", "Of these, the runs added for the analysis of the shells (methods run: r²SCAN+rVV10) used 6.1 vCPU-minutes.", "Of these, the runs added for the analysis of the band edges (methods run: r²SCAN+rVV10) used 5.6 vCPU-minutes.", "A calculation may also rest on runs that weren't added for it."]}}